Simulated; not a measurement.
{"material": "Fm-3m YN(100) on Fm-3m HfO₂(110)", "family": "junctions of semiconductors and insulators", "design": {"substrate": "HfO2 Fm-3m", "film": "YN", "fit": 1}, "method": "One abrupt interface between two stoichiometric slabs in vacuum, at 0 K, with the film strained to the substrate. Indices are on the axes of each space group's standard setting. Each crystal was relaxed beforehand in r²SCAN+rVV10 in VASP. The learned potential PET-MAD ranked its faces and endings, and with D3 chose the arrangement, and but for magnetic metals and some other magnets set the film's thinning and inner displacements and each slab's far face, which DFT holds as they are. r²SCAN+rVV10 in our DFT code (PAW, 480 eV, dipole correction) relaxed up to 6 Å on each side of the interface, and the same atoms of each slab alone, for up to three pairs of endings. The values are those of the pair with the highest work of separation less the cost of its two cuts, which is the potential's less what the bare slabs gain in DFT. Band edges are those of the unstrained bulk crystals in HSE06, plus any spin–orbit shift from r²SCAN in VASP, lined up by the atoms' potentials in each slab's middle, and followed to the interface along any field there.", "check_against_measurements": {"summary": "The valence offsets were compared with published measurements on 103 pairs, whatever face was measured, and the conduction offsets on 40, many of them derived from measured gaps. They were 0.91 and 0.93 eV off (root mean square). Half of the valence offsets were within 0.38 eV, but 19 missed by over 1 eV, and the worst by 3.9 eV. Sorted afterwards, those with a face that is said to be made neutral by a partly filled plane, or with a warning of a field, did no better than predicting no change, and those with a gap of over 6 eV were about 1.2 eV off. The work and the dipole are unchecked. About a fifth of the library was added after this comparison: most of its magnets, ordered alloys and semimetals, every crystal of over 24 atoms, and those with Pr, Nd or a noble gas.", "properties": {"valence offset": {"bar": "missed, with a mean error in a change of 0.92 eV, against a bar of 0.35 and 1.76 for predicting no change", "least_change_taken_as_resolved": "0.95 eV"}, "conduction offset": {"bar": "missed, with a mean error in a change of 0.70 eV, against a bar of 0.35 and 1.42 for predicting no change", "least_change_taken_as_resolved": "0.95 eV"}}}, "known_limit": "Our DFT code often warns that a k-mesh, which is shifted off Γ, lacks the crystal's symmetry. For 107 bulk crystals with that warning, the HSE06 gaps were within 0.1 eV of VASP's. Its effect on the slabs is untested.", "warnings": ["Nothing tests how far the two crystals would react in time, or whether this interface could be grown. Other faces, endings or oxygen contents can give very different values."], "substrate": {"formula": "HfO2", "space_group": "Fm-3m", "lattice_lengths_A": [5.038, 5.038, 5.038], "face": "(110)", "cells_in_the_ending": 1, "outer_planes_before_relaxing": "HfO₂, HfO₂ at 1.8 Å", "on_the_relaxed_bare_face": "each element's outermost atom lies at a depth of 0.0 Å for O and 0.3 Å for Hf", "hse06_gap_eV": 5.43, "r2scan_rvv10_gap_without_spin_orbit_coupling_eV": 4.29, "spin_orbit_coupling_included": true, "bare_ionisation_energy_eV": 6.61, "bare_electron_affinity_eV": 1.18}, "film": {"formula": "YN", "space_group": "Fm-3m", "lattice_lengths_A": [4.887, 4.887, 4.887], "face": "(100)", "cells_in_the_ending": 1, "outer_planes_before_relaxing": "YN, YN at 2.4 Å", "on_the_relaxed_bare_face": "each element's outermost atom lies at a depth of 0.0 Å for Y and 0.0 Å for N", "note": "The lattice lengths are the unstrained crystal's, and the bare levels the strained film's.", "hse06_gap_eV": 1.06, "r2scan_rvv10_gap_without_spin_orbit_coupling_eV": 0.55, "spin_orbit_coupling_included": true, "bare_ionisation_energy_eV": 4.01, "bare_electron_affinity_eV": 2.94}, "fit": "3 cells of YN(100) on 2 of HfO₂(110), with [011] along [1-10], in 35.9 Å² and 126 atoms; the film is strained by +3.1% and −2.8% in the plane and +0.1% along its normal", "values": {"valence_offset_eV": 1.94, "conduction_offset_eV": -2.42, "work_of_separation_J_per_m2": 2.56, "shortest_distance_across_A": 2.26, "interface_dipole_eV": -0.66, "alignment": "straddling (type I), with the lower conduction edge in YN and the higher valence edge in YN"}, "standard_errors": {}, "definitions": {"valence_offset_eV": "The film's valence edge less the substrate's.", "conduction_offset_eV": "The film's conduction edge less the substrate's.", "work_of_separation_J_per_m2": "The energy to part the interface into two relaxed slabs, with the film still strained.", "shortest_distance_across_A": "The shortest distance between an atom of the substrate and one of the film.", "interface_dipole_eV": "How far joining raises the film's levels against the substrate's, from where a common vacuum level puts them."}, "search": ["the learned potential PET-MAD, with D3's dispersion, relaxed 32 placings, and has a work of separation of 2.68 J/m² for this one", "HfO₂ ends, before relaxing and in one cell of its face, in HfO₂, HfO₂ at 1.8 Å", "YN ends, before relaxing and in one cell of its face, in YN, YN at 2.4 Å"], "other_endings": [], "bonding": "shortest distance across 2.26 Å (N–Hf, the film's atom first); contacts within 1.17 times their covalent radii and 0.7 Å of both atoms' shortest: N–Hf 5.6 per nm² at 2.26–2.27 Å, Y–O 11.1 per nm² at 2.29–2.34 Å", "structure": {"cell_A": [[3.562, 0.0, 0.0], [0.0, 10.076, 0.0], [0.0, 0.0, 56.0]], "symbols": "Hf O O Hf O O Hf O O Hf O O Hf O O Hf O O Hf O O Hf O O Hf O O Hf O O Hf O O Hf O O Hf O O Hf O O Hf O O Hf O O Hf O O Hf O O Hf O O Hf O O Hf O O Hf O O Y N Y N Y N Y N Y N Y N Y N Y N Y N Y N Y N Y N Y N Y N Y N Y N Y N Y N Y N Y N Y N Y N Y N Y N Y N Y N Y N Y N Y N Y N", "substrate_atoms": 66, "positions_from_the_learned_potential_A": [[0.0, 10.07, 7.21], [1.78, 1.21, 6.95], [1.78, 3.82, 6.95], [1.78, 2.52, 8.61], [0.0, 3.76, 8.78], [0.0, 1.26, 8.78], [3.56, 0.0, 10.63], [1.78, 1.26, 10.56], [1.78, 3.78, 10.56], [1.78, 2.52, 12.34], [0.0, 3.78, 12.34], [3.56, 1.26, 12.34], [0.0, 0.0, 14.12], [1.78, 1.26, 14.12], [1.78, 3.78, 14.12], [1.78, 2.52, 15.91], [0.0, 3.78, 15.91], [0.0, 1.26, 15.91], [0.0, 0.0, 17.69], [1.78, 1.26, 17.69], [1.78, 3.78, 17.69], [1.78, 2.52, 19.47], [0.0, 3.78, 19.47], [0.0, 1.26, 19.47], [3.56, 0.05, 21.22], [1.78, 1.36, 21.31], [1.78, 3.86, 21.3], [1.78, 2.5, 23.23], [0.0, 3.71, 23.13], [3.56, 1.2, 23.1], [3.56, 9.92, 24.7], [1.78, 1.19, 24.95], [1.78, 3.9, 24.96], [0.0, 5.03, 7.21], [1.78, 6.25, 6.95], [1.78, 8.86, 6.95], [1.78, 7.55, 8.61], [0.0, 8.8, 8.78], [0.0, 6.3, 8.78], [3.56, 5.04, 10.63], [1.78, 6.3, 10.56], [1.78, 8.82, 10.56], [1.78, 7.56, 12.34], [0.0, 8.82, 12.34], [3.56, 6.3, 12.34], [0.0, 5.04, 14.12], [1.78, 6.3, 14.12], [1.78, 8.82, 14.12], [1.78, 7.56, 15.91], [0.0, 8.82, 15.91], [0.0, 6.3, 15.91], [0.0, 5.04, 17.69], [1.78, 6.3, 17.69], [1.78, 8.82, 17.69], [1.78, 7.56, 19.47], [0.0, 8.82, 19.47], [0.0, 6.3, 19.47], [3.56, 5.02, 21.2], [1.78, 6.37, 21.23], [1.78, 8.91, 21.24], [1.78, 7.55, 22.96], [3.56, 8.74, 22.99], [3.56, 6.25, 22.98], [3.56, 5.15, 24.71], [1.78, 6.37, 24.76], [1.78, 8.79, 24.77], [0.0, 9.24, 49.05], [1.78, 7.56, 49.01], [1.79, 0.85, 46.67], [3.56, 9.24, 46.69], [0.0, 9.25, 44.22], [1.78, 0.85, 44.22], [1.78, 7.57, 41.78], [0.0, 9.25, 41.78], [0.0, 9.25, 39.34], [1.78, 7.57, 39.34], [1.78, 0.85, 36.89], [0.0, 9.25, 36.89], [0.0, 9.25, 34.45], [1.78, 0.85, 34.45], [1.78, 0.85, 32.0], [0.0, 9.25, 32.0], [0.0, 9.22, 29.47], [1.78, 7.57, 29.45], [1.78, 0.96, 27.21], [3.56, 9.36, 26.93], [0.0, 5.89, 49.05], [1.78, 4.2, 49.01], [1.79, 7.57, 46.67], [3.56, 5.89, 46.69], [0.0, 5.89, 44.22], [1.78, 7.57, 44.22], [1.78, 4.21, 41.78], [0.0, 5.89, 41.78], [0.0, 5.89, 39.34], [1.78, 4.21, 39.34], [1.78, 7.57, 36.89], [0.0, 5.89, 36.89], [0.0, 5.89, 34.45], [1.78, 7.57, 34.45], [1.78, 7.57, 32.0], [0.0, 5.89, 32.0], [0.0, 5.91, 29.47], [1.78, 4.25, 29.62], [1.79, 7.56, 26.72], [3.56, 5.77, 26.93], [0.0, 2.53, 49.05], [1.78, 0.85, 49.01], [1.79, 4.21, 46.67], [3.56, 2.53, 46.69], [0.0, 2.53, 44.22], [1.78, 4.21, 44.22], [1.78, 0.85, 41.78], [0.0, 2.53, 41.78], [0.0, 2.53, 39.34], [1.78, 0.85, 39.34], [1.78, 4.21, 36.89], [0.0, 2.53, 36.89], [0.0, 2.53, 34.45], [1.78, 4.21, 34.45], [1.78, 4.21, 32.0], [0.0, 2.53, 32.0], [0.0, 2.52, 29.65], [1.78, 0.81, 29.61], [1.78, 4.09, 27.23], [3.56, 2.53, 27.42]], "relaxed_positions_A": [[0.0, 10.07, 7.21], [1.78, 1.21, 6.95], [1.78, 3.82, 6.95], [1.78, 2.52, 8.61], [0.0, 3.76, 8.78], [0.0, 1.26, 8.78], [3.56, 0.0, 10.63], [1.78, 1.26, 10.56], [1.78, 3.78, 10.56], [1.78, 2.52, 12.34], [0.0, 3.78, 12.34], [3.56, 1.26, 12.34], [0.0, 0.0, 14.12], [1.78, 1.26, 14.12], [1.78, 3.78, 14.12], [1.78, 2.52, 15.91], [0.0, 3.78, 15.91], [0.0, 1.26, 15.91], [0.0, 0.0, 17.69], [1.78, 1.26, 17.69], [1.78, 3.78, 17.69], [1.78, 2.52, 19.47], [0.0, 3.78, 19.47], [0.0, 1.26, 19.47], [3.56, 0.06, 21.24], [1.78, 1.39, 21.3], [1.78, 3.88, 21.27], [1.78, 2.49, 23.27], [-0.0, 3.69, 23.12], [3.56, 1.18, 23.11], [3.56, 9.91, 24.73], [1.78, 1.19, 24.95], [1.78, 3.89, 24.95], [0.0, 5.03, 7.21], [1.78, 6.25, 6.95], [1.78, 8.86, 6.95], [1.78, 7.55, 8.61], [0.0, 8.8, 8.78], [0.0, 6.3, 8.78], [3.56, 5.04, 10.63], [1.78, 6.3, 10.56], [1.78, 8.82, 10.56], [1.78, 7.56, 12.34], [0.0, 8.82, 12.34], [3.56, 6.3, 12.34], [0.0, 5.04, 14.12], [1.78, 6.3, 14.12], [1.78, 8.82, 14.12], [1.78, 7.56, 15.91], [0.0, 8.82, 15.91], [0.0, 6.3, 15.91], [0.0, 5.04, 17.69], [1.78, 6.3, 17.69], [1.78, 8.82, 17.69], [1.78, 7.56, 19.47], [0.0, 8.82, 19.47], [0.0, 6.3, 19.47], [3.56, 5.01, 21.22], [1.78, 6.39, 21.22], [1.78, 8.94, 21.24], [1.78, 7.54, 22.98], [3.56, 8.72, 22.98], [3.56, 6.24, 22.98], [3.56, 5.15, 24.72], [1.78, 6.37, 24.75], [1.78, 8.79, 24.76], [0.0, 9.24, 49.05], [1.78, 7.55, 49.01], [1.79, 0.84, 46.68], [3.56, 9.24, 46.69], [0.0, 9.24, 44.23], [1.78, 0.84, 44.23], [1.78, 7.56, 41.78], [0.0, 9.24, 41.78], [0.0, 9.24, 39.34], [1.78, 7.56, 39.34], [1.78, 0.84, 36.89], [0.0, 9.24, 36.89], [0.0, 9.24, 34.45], [1.78, 0.84, 34.45], [1.78, 0.84, 32.0], [0.0, 9.24, 32.0], [0.0, 9.21, 29.5], [1.78, 7.56, 29.44], [1.78, 0.96, 27.23], [3.56, 9.35, 26.91], [0.0, 5.88, 49.05], [1.78, 4.2, 49.01], [1.79, 7.56, 46.68], [3.56, 5.88, 46.69], [0.0, 5.88, 44.23], [1.78, 7.56, 44.23], [1.78, 4.2, 41.78], [0.0, 5.88, 41.78], [0.0, 5.88, 39.34], [1.78, 4.2, 39.34], [1.78, 7.56, 36.89], [0.0, 5.88, 36.89], [0.0, 5.88, 34.45], [1.78, 7.56, 34.45], [1.78, 7.56, 32.0], [0.0, 5.88, 32.0], [0.0, 5.9, 29.5], [1.78, 4.24, 29.61], [1.78, 7.55, 26.74], [3.56, 5.76, 26.91], [0.0, 2.52, 49.05], [1.78, 0.84, 49.01], [1.79, 4.2, 46.68], [3.56, 2.52, 46.69], [0.0, 2.52, 44.23], [1.78, 4.2, 44.23], [1.78, 0.84, 41.78], [0.0, 2.52, 41.78], [0.0, 2.52, 39.34], [1.78, 0.84, 39.34], [1.78, 4.2, 36.89], [0.0, 2.52, 36.89], [0.0, 2.52, 34.45], [1.78, 4.2, 34.45], [1.78, 4.2, 32.0], [0.0, 2.52, 32.0], [0.0, 2.52, 29.66], [1.78, 0.8, 29.6], [1.78, 4.08, 27.24], [3.56, 2.52, 27.41]], "largest_force_eV_per_A": 0.048}, "run_times": ["structure search with the learned potential PET-MAD and D3 (126 atoms): 365 s on 16 vCPUs (AMD EPYC).", "r²SCAN+rVV10 potentials and edges of a bulk crystal in our DFT code, 2 runs (2 to 3 atoms): 4 to 7 s each on 16 vCPUs (AMD EPYC, Intel Xeon).", "HSE06 band edges of a bulk crystal in our DFT code, 2 runs (2 to 3 atoms): 5 to 8 s each on 16 vCPUs (AMD EPYC, Intel Xeon).", "r²SCAN+rVV10 relaxation of a slab in our DFT code, 3 runs (60 to 126 atoms): 74 to 447 s each on 16 vCPUs (AMD EPYC).", "r²SCAN+rVV10 single point of a slab in our DFT code, 3 runs (60 to 126 atoms): 29 to 263 s each on 16 vCPUs (AMD EPYC, Intel Xeon)."]}